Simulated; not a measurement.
{"formula": "Nb4MoSi3", "space_group": "I4/mcm", "property": "plasma frequency and Fermi velocity", "method": {"name": "r²SCAN", "program": "The DFT code and BoltzTraP2 26.3.1", "known_error": "In our tests on 28 metals, its plasma frequencies missed the measured ones by 13% in the median and were mostly too high, most of all in the magnets Fe and FeSn, at 1.7 and 2.6 times the measured."}, "notes": ["BoltzTraP2 interpolated the bands from 560 irreducible k-points. The sums over the Fermi surface are at 300 K, without spin–orbit coupling. The plasma frequency is Drude's, unscreened. All electrons are taken to have one mean free path λ, which isn't calculated. Correlations that make electrons heavier are left out."], "structure": {"cell": {"a": 9.965, "c": 5.029}, "sites": [["Nb", "16k", 0.0786, 0.2199, 0], ["Mo", "4b", 0, 0.5, 0.25], ["Si", "4a", 0, 0, 0.25], ["Si", "8h", 0.161, 0.661, 0]], "relaxed_in": "r²SCAN", "starting_structure": "a guess, made by putting other elements into another crystal's structure, and relaxing or resizing it with learned potentials"}, "values": {"plasma_frequency_eV": 3.06, "rms_fermi_velocity_1e5_m_per_s": 3.04, "resistivity_times_mean_free_path_1e-16_ohm_m2": 17.4, "lowest_plasma_frequency_eV": 2.63, "highest_plasma_frequency_eV": 3.78, "resistivity_times_mean_free_path_along_best_axis_1e-16_ohm_m2": 11.5, "resistivity_times_mean_free_path_along_worst_axis_1e-16_ohm_m2": 23.4}, "ground_state": {"method": "r²SCAN", "program": "dft", "energy_above_hull_meV_per_atom": 10, "magnetic_order": "none"}, "notes_on_the_results": {"notes": ["The plasma frequency is 2.63 eV in the ab plane and 3.78 along c, with a root mean square of 3.06. On their own k-mesh, these sums have 0.61 states per eV and atom at the Fermi level.", "The resistivity times λ is 23.4 × 10⁻¹⁶ Ω m² in the ab plane and 11.5 along c, with a harmonic mean of 17.4."]}, "run_times": {"this_property": ["r²SCAN single point with band energies, 7 runs (16 atoms, 180 k-points): from 8 s (bands at 42 k-points) to 36 s (bands at 320 k-points) on 16 vCPUs (AMD EPYC), summing to 2.6 min.", "BoltzTraP2, band interpolation and Boltzmann transport, 4 runs (16 atoms, 8 bands): from 2 s (42 irreducible k-points) to 4 s (560 irreducible k-points) on 4 vCPUs (Intel Xeon), summing to 11 s.", "Together these used 43 vCPU-minutes."]}}